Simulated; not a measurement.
{"property": "migration barrier, by several methods", "host": "GaSb", "host_structure": "zinc-blende", "defect": "interstitial N", "charge": -1, "unpaired_electrons": 0, "definition": "The highest point of the lowest path that was found on which the guest can travel without end in at least one direction, counted from the defect's lowest form (a form is a relaxed local minimum), at a fixed charge and spin. As for diffusion in equilibrium, the path needn't pass through that form, though a guest that starts there has to get out of it first. The guest may take a host atom's site while that atom stays beside it (within 3.3 Å for the lowest form, unless the path has a lower one, and about 4.7 Å on the way, or 0.3 Å more in the larger cell). It leaves out the energy to form the defect, and any trapping at others. That path is r²SCAN's, for travel in all three dimensions. A rough first look in r²SCAN tried the charges +3, +1, 0 and −1, and set aside +3, for which it had no lowest form that held its carriers. This one was taken as the lowest of the rest over part of the gap. It needn't be the stable one at a given Fermi level.", "in_every_method": "The structures are r²SCAN's, in fixed supercells on the host's r²SCAN lattice, and the other methods' values are at those. A method shares the doubts of those that it builds on. There is no zero-point, thermal or spin–orbit term, and the two functionals have no added dispersion term. The values are for supercells with no spin polarisation, and a state with opposite moments on two parts of the defect can be lower. A charged cell has a uniform background, and no correction, which would nearly cancel in a barrier.", "check_against_measurements": "The measured barriers were of guests and vacancies, mostly in silicon, all under 2.1 eV, and none of a halogen. RPA+ and CCSD(T) came no nearer than r²SCAN. The search can miss a lower form or path, which no later method would mend, and a measured barrier can include trapping or be along a harder direction.", "methods": [{"method": "r²SCAN", "program": "dft", "how": "Plane-wave PAW DFT, on the host's r²SCAN lattice, with the supercell fixed and all atoms free. Forms were relaxed from many starts and joined by climbing-image elastic bands, in r²SCAN at 420 eV, in 64 sites with 2×2×2 k-points. The search then went on from its low forms and hops in 128 sites with one mean-value k-point. In all it took 90 relaxations and 97 bands in r²SCAN. r²SCAN's barrier is from single points on the deciding structures, at 520 eV with 2×2×2 k-points. Those runs were made earlier, and aren't among the times below.", "known_error": "It missed 20 measured barriers in covalent semiconductors by 0.11 eV on average (at worst 0.75 too low).", "doubts": ["Some of these results are doubtful; see the notes after them."], "barrier_eV": 1.14, "notes_on_the_results": {"doubts": ["r²SCAN's barrier changed by -0.35 eV from the smaller supercell to the larger, so it may not be converged in the cell's size.", "The final single points moved r²SCAN's barrier by +0.31 eV, so it depends on the k-points, or on which electronic state a run finds."]}}, {"method": "HSE06", "program": "dft", "how": "r²SCAN's value, plus the change from r²SCAN to HSE06 in self-consistent single points, in 64 sites at 520 eV with 2×2×2 k-points.", "known_error": "It missed 20 measured barriers in covalent semiconductors by 0.14 eV on average (at worst 0.76 too low).", "barrier_eV": 1.27}, {"method": "RPA+ on r²SCAN's orbitals", "program": "dft", "how": "r²SCAN's value, plus the change from r²SCAN to exact exchange with random-phase correlation and a local short-range correction, evaluated once on r²SCAN's orbitals. That is for the whole cell of 64 sites at 500 eV, without the cores' correlation, at the one k-point (½, ½, 0).", "known_error": "It missed 19 measured barriers in covalent semiconductors by 0.11 eV on average (at worst 0.78 too low). Another k-point moved its change by up to 0.24 eV in a test with a small gap, and by 0.03 or less in four others.", "doubts": ["Some of these results are doubtful; see the notes after them."], "barrier_eV": 1.18, "each_run_with_its_scf": ["41.4 minutes on 32 vCPUs, with 29 GiB", "43.1 minutes on 32 vCPUs, with 29 GiB"], "notes_on_the_results": {"doubts": ["r²SCAN's gap at that k-point is only 0.47 eV in one structure, and the RPA is unsure at small gaps.", "r²SCAN's own value at that k-point differs by 0.34 eV from that with the cell's usual sampling, so the defect's levels disperse or its state differs."]}}, {"method": "RPA+ on HSE06's orbitals", "program": "dft", "how": "HSE06's value, plus the change from HSE06 to exact exchange with random-phase correlation and a local short-range correction, evaluated once on HSE06's orbitals. That is for the whole cell of 64 sites at 500 eV, without the cores' correlation, at the one k-point (½, ½, 0).", "known_error": "It missed 20 measured barriers in covalent semiconductors by 0.11 eV on average (at worst 0.77 too low). Other k-points moved its change by up to 0.05 eV in five hops in Si and Ge.", "doubts": ["Some of these results are doubtful; see the notes after them."], "barrier_eV": 1.21, "each_run_with_its_scf": ["51.2 minutes on 32 vCPUs, with 37 GiB", "60.4 minutes on 32 vCPUs, with 37 GiB"], "notes_on_the_results": {"doubts": ["HSE06's own value at that k-point differs by 0.32 eV from that with the cell's usual sampling, so the defect's levels disperse or its state differs."]}}, {"method": "CCSD(T) embedded in RPA+", "program": "dft", "how": "The value in RPA+ on HSE06's orbitals, plus the change when coupled cluster with singles, doubles and perturbative triples replaces it for 62 electrons on and around 1 N, 2 Ga and 2 Sb, in the same cell and at the same k-point. It keeps about 8 to 11 virtual natural orbitals for each occupied one, with an MP2 correction for more. The rest of the crystal stays in RPA+.", "known_error": "It missed 20 measured barriers in covalent semiconductors by 0.11 eV on average (at worst 0.73 too low). A larger region or more virtual orbitals moved it by up to 0.03 eV in five simple closed-shell hops.", "doubts": ["Some of these results are doubtful; see the notes after them."], "barrier_eV": 1.19, "each_run_with_its_scf_and_rpa": ["152.2 minutes on 60 vCPUs, with 51 GiB", "111.6 minutes on 60 vCPUs, with 51 GiB"], "notes_on_the_results": {"doubts": ["The region's orbitals weren't clearly set apart from the rest in both structures, so the two regions may not be alike.", "The program warned of embedding_orbital_count_uncertain, as given below."]}}], "warnings_in_those_runs": {"correlation_precision": "With these settings, the correlated method runs partly below double precision.", "embedding_orbital_count_uncertain": "The ccsd_t region doesn't have a well-defined number of occupied orbitals, so its energy can jump between runs."}, "structures": {"about": "r²SCAN's places in the smaller cell, in Å, of the atoms near the change, at the minimum and then at the saddle, where like atoms are paired by nearness. The saddle needn't lie beside the minimum, so the arrows needn't show a single hop, and an atom's periodic image may be nearer to the guest than the place that is shown. A star marks CCSD(T)'s region.", "unit_cell_ang": [[6.132, 0.0, 0.0], [0.0, 6.132, 0.0], [0.0, 0.0, 6.132]], "supercell_ang": [[0.0, 0.0, 12.265], [12.265, 0.0, 0.0], [0.0, 12.265, 0.0]], "atoms": ["N* 0.00 0.00 0.00 → 0.20 1.54 0.32", "Ga* 1.27 1.26 0.51 → 2.02 1.54 0.32", "Sb* -0.44 -0.44 -1.94 → -0.11 0.02 -1.21", "Ga* -1.22 -1.22 0.76 → -1.55 -1.56 0.28", "Sb* -0.03 3.10 1.91 → -0.11 3.07 1.84", "Sb 2.87 2.87 -1.14 → 3.25 3.15 -1.29", "Sb 3.10 -0.03 1.91 → 3.26 -0.06 1.92", "Ga 1.67 -1.54 -2.95 → 1.50 -1.49 -2.72", "Ga -1.54 1.66 -2.96 → -1.55 1.51 -2.79"]}, "run_times": ["r²SCAN single point, in the DFT code, 2 runs (65 atoms): 33 s each on 16 vCPUs (AMD EPYC).", "HSE06 single point, in the DFT code, 2 runs (65 atoms): 226 to 241 s each on 16 vCPUs (AMD EPYC).", "RPA+ single point on r²SCAN's orbitals, in the DFT code, 2 runs (65 atoms): 2,487 to 2,586 s each on 32 vCPUs (AMD EPYC).", "RPA+ single point on HSE06's orbitals, in the DFT code, 2 runs (65 atoms): 3,077 to 3,626 s each on 32 vCPUs (AMD EPYC).", "CCSD(T) within RPA+ single point on HSE06's orbitals, in the DFT code, with no result, 2 runs (65 atoms): 5,059 to 5,183 s each on 32 vCPUs (AMD EPYC).", "CCSD(T) within RPA+ single point on HSE06's orbitals, in the DFT code, 2 runs (65 atoms): 6,697 to 9,135 s each on 60 vCPUs (Intel Xeon)."]}